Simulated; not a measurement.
{"formula": "SrPd2Ag", "space_group": "R-3m", "property": "orbital make-up of the electronic states", "method": {"name": "r²SCAN, with Löwdin's projections of the states", "program": "our DFT code", "known_error": "In our tests on 61 crystals, our DFT code and VASP agreed within 0.05 eV on a centre and 1 point on a share nine times in ten, but another choice of orbitals often changes a share by 10 to 60% of itself, and typically moves a centre by 0.1 eV, or by 0.3 for an early metal's d and 0.7 for a metal's p."}, "notes": ["Our DFT code projects the states on free atoms' orbitals, made orthogonal by Löwdin's method, and our own script averages over energy, so counts and shares are approximate.", "A shell's centre is the mean energy of the middle 80% of its filled states, over all its element's atoms, and its marks are the means around their 10% and 90% points. Its count includes its share of the bonds, so a formally empty shell has one too.", "Energies are from the Fermi level, and states are counted down to −12 eV. A shell may have gaps between its marks, so its centre is a mean and needn't be a level. Weight in a distant band can pull a mark far out, and the centre too.", "Densities of states are of both spins, and are converged to about 5%, except beside narrow peaks and in dips. Those at the Fermi level are averaged over about 0.1 eV, so beside a steep edge they take in its tail.", "The empty d shell of Sr is projected on for the shares, and not for the counts.", "The d shell of Sr is wide enough to take in part of the neighbours' states, so its weight at the Fermi level can be too high."], "caution": "Some of these results are doubtful; see the notes after them.", "values": {"filled_shells": {"Pd 4d": {"electrons_per_atom": 9.6, "centre_eV": -2.44, "lower_mark_eV": -4.1, "upper_mark_eV": -1.2}, "Ag 4d": {"electrons_per_atom": 9.9, "centre_eV": -4.89, "lower_mark_eV": -5.5, "upper_mark_eV": -3.0}}, "states_at_the_fermi_level_per_eV_per_atom": 0.3, "mean_states_per_eV_per_atom_in_ranges_from_the_fermi_level": {"−1.5 to 0 eV": 0.72, "−0.3 to 0 eV": 0.34, "0 to 0.3 eV": 0.34, "0 to 1.5 eV": 0.35}, "shares_at_the_fermi_level_percent": {"Pd 4d": 37, "Sr 4d": 18, "Ag 4d": 3, "the rest": 43}, "states_at_the_fermi_level_per_eV_per_atom_of_its_element": {"Sr 4d": 0.21, "Pd 4d": 0.22, "Ag 4d": 0.038}}, "structure": {"cell": {"a": 5.599, "c": 26.837}, "sites": [["Sr", "3a", 0, 0, 0], ["Sr", "6c", 0, 0, 0.1378], ["Pd", "18h", 0.1651, 0.8349, 0.2496], ["Ag", "3b", 0, 0, 0.5], ["Ag", "6c", 0, 0, 0.3334]], "relaxed_in": "r²SCAN", "starting_structure": "a guess, made by putting other elements into another crystal's structure, and relaxing or resizing it with learned potentials"}, "ground_state": {"method": "r²SCAN", "program": "our DFT code", "energy_above_hull_meV_per_atom": 1, "magnetic_order": "none"}, "notes_on_the_results": {"notes": ["Within 1.5 eV of the Fermi level the density of states, per eV and atom and averaged over about 0.1 eV, is highest (1.69) at the lower end of that range. Within 1.5 eV of the Fermi level it is lowest (0.26) at −0.55 eV.", "The rest of the states lies in shells that aren't named, such as most elements' outer s, or in no orbital, as between the atoms. At the Fermi level it is so large that the named shells are a poor description. Most metals' empty p shells aren't projected on, so their neighbours' counts and shares take in part of that weight."]}, "run_times": {"this_property": ["Our DFT code, r²SCAN single point with density of states, 2 runs (12 atoms, 8×8×8 k-mesh, 14×14×14 k-mesh for the density of states): 47 to 56 s each on 16 vCPUs (AMD EPYC).", "Of these, the runs added for the analysis of the shells (methods run: r²SCAN) used 15 vCPU-minutes.", "Of these, the runs added for the analysis of the Fermi level (methods run: r²SCAN) used 13 vCPU-minutes.", "A calculation may also rest on runs that weren't added for it."]}}